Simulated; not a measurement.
{"series": "Adsorption of OH on H-ended (100) faces", "what_changes": "the semiconductor", "about": "These values are gathered from the members' own records, and the series may have further members that aren't given here. A pair of members is compared in the methods that have both. The methods disagree on it if two put it in opposite orders, each by more than any stated margin, and it's otherwise too close to tell if one is within that margin. Signs are counted likewise. A percentage is null where the mean size is within the margin. Agreement between methods doesn't show that they're right.", "quantities": [{"quantity": "adsorption energy, in eV", "methods_and_checks": ["Plane-wave PAW DFT, with one adsorbate in a periodic slab's cell. A learned potential proposed the poses, r²SCAN+rVV10 relaxed the best, and the other functionals took its lowest structure, which they relaxed again on metals and left as it was elsewhere, so another form may be lower in them. Each value is for the lowest structure found in which the adsorbate stays whole, counted from the clean slab and the free adsorbate, and is negative for binding. A member that reacted in every start, or in effect in its lowest structure, is missing. Reactions weren't searched for and no barrier was calculated, so a member with no remark on a lower product may be only metastable too. Members can also differ in their cell, as each one's coverage shows, and unlike surfaces in their slab's thickness and in how fully they're ended."], "members": [{"member": "Si(100)-(2×1), with one H on each dimer atom", "note": "0.8 per nm²; O bonded to the surface's Si at 1.67 Å, with 1 Si–Si bond of the slab opened; its class is unchecked against measurements", "r²SCAN+rVV10": -2.57, "rev-vdW-DF2": -2.64, "RPBE-D3": -2.42, "HSE06-D3": -2.49, "ωB97M-V": -2.54}, {"member": "Si₀.₅Ge₀.₅(100)-(2×1), with one H on each dimer atom", "note": "0.8 per nm²; O bonded to the surface's Si at 1.65 Å, with 1 Ge–Si bond of the slab opened; its class is unchecked against measurements", "r²SCAN+rVV10": -2.76, "rev-vdW-DF2": -2.88, "RPBE-D3": -2.69, "HSE06-D3": -2.69, "ωB97M-V": -2.77}, {"member": "GaAs(100)-(2×2), ending in As dimers with one H each", "note": "0.8 per nm²; O bonded to the surface's Ga at 2.02 Å, with 2 As–Ga bonds of the slab opened, reaching below the outermost atoms; the search also met a lower product of a reaction, at -2.51 eV in r²SCAN+rVV10; its class is unchecked against measurements", "r²SCAN+rVV10": -2.32, "rev-vdW-DF2": -2.51, "RPBE-D3": -2.27, "HSE06-D3": -2.07, "ωB97M-V": -2.29}, {"member": "InP(100)-(2×2), ending in P dimers with one H each", "note": "0.7 per nm²; O bonded to the surface's In at 2.20 Å, with 2 In–P bonds of the slab opened, reaching below the outermost atoms; its class is unchecked against measurements", "r²SCAN+rVV10": -2.44, "rev-vdW-DF2": -2.54, "RPBE-D3": -2.33, "HSE06-D3": -2.18, "ωB97M-V": -2.32}], "agreement": {"margin": 0.05, "all methods": {"on_each_member's_sign": {"agree": 4, "disagree": 0}, "on_each_pair's_order": {"agree": 5, "disagree": 0, "too_close_to_tell": 1}}, "rev-vdW-DF2 against r²SCAN+rVV10": {"on_each_member's_sign": {"agree": 4, "disagree": 0}, "on_each_pair's_order": {"agree": 5, "disagree": 0, "too_close_to_tell": 1}, "mean_difference": -0.12, "mean_absolute_difference_as_percent_of_the_mean_size": 4.8, "mean_absolute_difference_in_changes_between_members_as_percent_of_their_mean_size": 26.2}, "RPBE-D3 against r²SCAN+rVV10": {"on_each_member's_sign": {"agree": 4, "disagree": 0}, "on_each_pair's_order": {"agree": 6, "disagree": 0}, "mean_difference": 0.095, "mean_absolute_difference_as_percent_of_the_mean_size": 3.8, "mean_absolute_difference_in_changes_between_members_as_percent_of_their_mean_size": 23.4}, "HSE06-D3 against r²SCAN+rVV10": {"on_each_member's_sign": {"agree": 4, "disagree": 0}, "on_each_pair's_order": {"agree": 6, "disagree": 0}, "mean_difference": 0.165, "mean_absolute_difference_as_percent_of_the_mean_size": 6.5, "mean_absolute_difference_in_changes_between_members_as_percent_of_their_mean_size": 51.0}, "ωB97M-V against r²SCAN+rVV10": {"on_each_member's_sign": {"agree": 4, "disagree": 0}, "on_each_pair's_order": {"agree": 5, "disagree": 0, "too_close_to_tell": 1}, "mean_difference": 0.0425, "mean_absolute_difference_as_percent_of_the_mean_size": 1.9, "mean_absolute_difference_in_changes_between_members_as_percent_of_their_mean_size": 26.9}}}]}